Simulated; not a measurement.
{"material": "amorphous Ge₂₃Si₁₃Te₄₂.₂Se₂₁.₈", "family": "chalcogenide glasses", "design": {"Ge": 23, "As": 0, "Sb": 0, "Si": 13, "Ga": 0, "chalcogens": {"Te": 66, "Se": 34}}, "nominal_atomic_percent": {"Ge": 23, "Si": 13, "Te": 42.24, "Se": 21.76}, "method": "One small cell of this glass, which a learned potential quenched from the melt. r²SCAN-D3 in the DFT code relaxed the atoms without spin, in a cell whose volume the potential had set, and HSE06 was run on the result. A gap lies between a cell's highest filled and lowest empty levels at Γ. The gap without tail states leaves about four orbitals per hundred atoms out of each band. The formation energy is from the elements' crystals, with no correction. The quench is many orders of magnitude faster than any real melt's, and the glass has no hydrogen or pores, so a deposited film may be denser or lighter. This composition may crystallise or unmix when it is really melted. In tests r²SCAN-D3 lowered the potential's resting cells by 20 to 75 meV/atom, so the potential's structures are approximate.", "check_against_measurements": "None of these values has been checked against measurements.", "atoms_in_the_cell": {"Ge": 18, "Se": 17, "Si": 10, "Te": 33}, "shows_crystalline_order": false, "formation_energy_ev_per_atom": -0.07, "r2scan_gap_ev": 0.607, "r2scan_gap_without_tail_states_ev": 1.401, "hse06_gap_ev": 0.959, "hse06_gap_without_tail_states_ev": 1.817, "relaxation": {"converged": true, "steps": 14, "energy_change_ev": -1.767, "largest_force_left_ev_per_angstrom": 0.041}, "structure_from_the_learned_potential": {"cubic_cell_side_angstrom": 13.788, "positions_angstrom": {"Ge": [[10.33, 4.529, 4.415], [12.418, 5.765, 3.876], [4.765, 11.535, 1.183], [11.505, 1.139, 6.232], [9.283, 9.01, 5.645], [11.312, 9.405, 11.257], [10.037, 1.494, 9.884], [7.338, 8.235, 11.246], [6.19, 2.954, 7.801], [4.712, 9.32, 3.93], [6.44, 3.637, 4.349], [3.261, 7.478, 13.629], [7.075, 4.096, 12.172], [4.43, 12.79, 5.021], [2.93, 9.985, 8.005], [10.763, 6.017, 10.434], [11.226, 8.415, 7.4], [5.267, 6.772, 1.425]], "Se": [[10.848, 2.821, 12.662], [8.395, 0.185, 11.206], [1.718, 8.715, 1.219], [7.236, 7.782, 6.029], [1.342, 10.158, 6.214], [3.224, 0.694, 0.585], [9.696, 13.53, 0.868], [5.235, 10.602, 7.76], [7.49, 2.481, 0.14], [9.466, 10.569, 12.443], [0.164, 4.87, 5.488], [0.763, 2.488, 12.244], [1.571, 6.274, 12.293], [9.735, 8.21, 9.618], [2.698, 7.655, 8.404], [10.834, 2.218, 4.202], [4.902, 3.395, 2.499]], "Si": [[1.419, 2.103, 0.625], [4.14, 7.324, 10.13], [13.732, 11.802, 6.975], [10.892, 12.06, 13.355], [12.479, 4.796, 7.243], [12.646, 1.399, 12.89], [6.15, 9.778, 5.836], [4.167, 1.244, 2.604], [3.218, 5.402, 11.029], [9.152, 1.254, 13.022]], "Te": [[11.562, 7.189, 12.711], [10.075, 8.423, 3.195], [6.102, 13.397, 2.766], [4.356, 9.178, 11.847], [8.111, 3.586, 9.692], [11.783, 10.92, 8.284], [1.828, 4.17, 2.002], [8.083, 11.337, 5.369], [8.182, 5.103, 3.1], [4.135, 1.922, 9.064], [2.779, 1.089, 4.665], [5.251, 4.894, 6.283], [12.886, 2.446, 8.077], [9.993, 5.215, 6.893], [2.426, 4.094, 8.995], [12.259, 13.134, 11.473], [2.973, 11.2, 3.271], [7.152, 1.527, 5.769], [12.876, 13.059, 4.983], [13.093, 6.474, 9.016], [7.869, 6.409, 13.192], [13.111, 5.193, 1.45], [0.767, 10.412, 13.347], [3.76, 6.943, 3.71], [1.244, 13.417, 8.425], [9.554, 0.063, 7.589], [2.144, 11.386, 10.036], [4.483, 3.926, 12.583], [12.382, 10.841, 1.204], [12.59, 8.354, 4.301], [6.362, 6.614, 9.322], [13.209, 0.844, 1.5], [6.378, 9.295, 1.886]]}}, "structure_relaxed_by_dft": {"cubic_cell_side_angstrom": 13.788, "positions_angstrom": {"Ge": [[10.323, 4.484, 4.521], [12.351, 5.796, 3.945], [4.382, 11.595, 1.286], [11.508, 1.13, 6.23], [9.239, 9.165, 5.535], [11.369, 8.965, 11.334], [10.096, 1.585, 9.751], [7.584, 8.242, 10.938], [6.038, 3.1, 7.678], [4.599, 9.36, 4.004], [6.335, 3.841, 4.38], [3.188, 7.656, 13.686], [7.17, 3.895, 11.944], [4.848, 13.081, 5.024], [2.788, 9.894, 8.047], [10.734, 5.536, 10.462], [11.301, 8.381, 7.001], [5.002, 6.829, 1.567]], "Se": [[10.893, 2.572, 12.831], [8.62, 0.034, 10.993], [1.958, 9.262, 1.144], [7.289, 7.743, 5.754], [1.129, 10.041, 6.337], [3.353, 0.949, 0.557], [9.686, 13.275, 0.763], [5.042, 10.576, 7.676], [7.463, 2.283, 13.716], [9.518, 10.418, 12.139], [0.162, 5.326, 5.646], [0.704, 2.509, 12.445], [1.589, 6.269, 12.461], [9.81, 7.825, 9.692], [2.595, 7.583, 8.379], [11.028, 2.236, 4.158], [5.144, 3.565, 2.295]], "Si": [[1.403, 2.108, 0.816], [4.15, 7.33, 10.042], [13.551, 11.711, 7.178], [10.901, 11.823, 13.233], [12.545, 4.815, 7.4], [12.722, 1.21, 13.071], [6.086, 9.658, 5.852], [4.34, 1.434, 2.564], [3.212, 5.482, 11.065], [9.183, 1.023, 12.918]], "Te": [[10.831, 6.59, 13.006], [9.967, 8.992, 2.955], [6.18, 13.483, 2.575], [4.315, 9.145, 11.78], [8.119, 3.655, 9.451], [11.652, 10.711, 8.457], [1.869, 4.224, 2.133], [7.839, 11.396, 5.572], [8.28, 5.148, 3.132], [4.306, 1.924, 9.278], [3.006, 1.279, 4.629], [4.865, 5.002, 6.211], [13.017, 2.399, 7.951], [10.062, 5.204, 6.966], [2.397, 3.882, 9.229], [12.475, 12.974, 11.569], [3.039, 11.427, 3.67], [7.358, 1.861, 5.728], [12.754, 12.901, 5.093], [13.202, 6.122, 9.442], [8.054, 6.275, 12.956], [13.149, 5.203, 1.542], [0.798, 10.802, 13.183], [3.422, 7.072, 3.829], [1.331, 13.356, 8.272], [9.536, 0.151, 7.573], [2.326, 11.482, 10.045], [4.714, 4.326, 12.686], [12.353, 10.551, 1.074], [12.368, 8.431, 4.191], [6.354, 6.803, 9.105], [13.326, 0.66, 1.647], [6.155, 9.415, 1.887]]}}, "run_times": ["a learned potential's quench at 0.5 K/ps in LAMMPS, 4 melts to a run, 4 runs (400 atoms): 7,112 to 7,381 s each on 4 vCPUs (AMD EPYC).", "a learned potential's quench of 6 small cells in LAMMPS (78 atoms): 236 s on 4 vCPUs (AMD EPYC).", "r²SCAN-D3 relaxation, 6 runs (78 to 79 atoms): 113 to 259 s each on 16 vCPUs (AMD EPYC, Intel Xeon).", "r²SCAN-D3 single point, 6 runs (78 to 79 atoms): 10 to 17 s each on 16 vCPUs (AMD EPYC, Intel Xeon).", "HSE06 single point, 6 runs (78 to 79 atoms): 30 to 50 s each on 16 vCPUs (AMD EPYC)."]}